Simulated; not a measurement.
{"formula": "BaAl2As2", "space_group": "P2_1/c", "property": "infrared spectrum", "method": {"name": "r²SCAN+rVV10, from the harmonic vibrations at Γ and the Born charges, with the response to a field in r²SCAN", "program": "dft", "known_error": "In our tests of r²SCAN on 200 measured infrared and Raman lines of 41 crystals, half of the frequencies were within 1.6% and nine in ten within 7%, soft ones worst, but no intensity was compared with a measurement."}, "notes": ["By symmetry, the optical modes are 15Ag + 15Bg, seen in Raman spectra alone; and 14Au + 13Bu, seen in infrared spectra alone.", "Only a few kinds of bond are examined in naming a mode's motion, so it may also stretch others.", "The lines are at their harmonic, transverse frequencies. Stability away from Γ wasn't calculated. Intensities are areas, averaged over directions and for a mole of the formula as it's written. A relative one has the largest as 100, and is null where symmetry forbids the line. Brackets give the direction of the field that is absorbed. Only the main shares of the kinetic energy are given.", "The remaining notes are on the crystal's structure and ground state.", "The gap in r²SCAN+rVV10 is typically 20 to 30% too narrow, by our tests."], "structure": {"cell": {"a": 7.598, "b": 9.882, "c": 7.598, "beta": 115.22}, "sites": [["Ba", "4e", 0.0851, 0.096, 0.2771], ["Al", "4e", 0.4402, 0.7108, 0.8755], ["Al", "4e", 0.4413, 0.0062, 0.7662], ["As", "4e", 0.2315, 0.6827, 0.0545], ["As", "4e", 0.2895, 0.1172, 0.9644]], "relaxed_in": "r²SCAN+rVV10", "starting_structure": "a guess, made by putting other elements into another crystal's structure, and relaxing or resizing it with learned potentials"}, "values": {"infrared_active_lines": 27, "strongest_line_cm-1": 215, "its_intensity_km_per_mol": 267, "total_intensity_km_per_mol": 1438, "highest_polar_longitudinal_frequency_cm-1": 384, "lines": [{"frequency_cm-1": 48, "symmetry": "Ag", "relative_intensity": null, "raman_active": true, "kinetic_energy": "Ba 63%, As 32%"}, {"frequency_cm-1": 56, "symmetry": "Bg", "relative_intensity": null, "raman_active": true, "kinetic_energy": "Ba 73%, As 21%"}, {"frequency_cm-1": 62, "symmetry": "Au (∥ b)", "relative_intensity": 0, "raman_active": false, "kinetic_energy": "Ba 77%, As 17%"}, {"frequency_cm-1": 67, "symmetry": "Au (∥ b)", "relative_intensity": 0, "raman_active": false, "kinetic_energy": "Ba 93%"}, {"frequency_cm-1": 70, "symmetry": "Ag", "relative_intensity": null, "raman_active": true, "kinetic_energy": "Ba 69%, As 27%"}, {"frequency_cm-1": 74, "symmetry": "Bg", "relative_intensity": null, "raman_active": true, "kinetic_energy": "Ba 80%, As 16%"}, {"frequency_cm-1": 74, "symmetry": "Ag", "relative_intensity": null, "raman_active": true, "kinetic_energy": "Ba 87%"}, {"frequency_cm-1": 77, "symmetry": "Bu (⊥ b)", "relative_intensity": 4, "raman_active": false, "kinetic_energy": "Ba 82%"}, {"frequency_cm-1": 84, "symmetry": "Bg", "relative_intensity": null, "raman_active": true, "kinetic_energy": "Ba 85%"}, {"frequency_cm-1": 87, "symmetry": "Au (∥ b)", "relative_intensity": 14, "raman_active": false, "kinetic_energy": "As 48%, Ba 36%, Al 15%"}, {"frequency_cm-1": 89, "symmetry": "Bu (⊥ b)", "relative_intensity": 37, "raman_active": false, "kinetic_energy": "Ba 60%, As 30%"}, {"frequency_cm-1": 101, "symmetry": "Bg", "relative_intensity": null, "raman_active": true, "kinetic_energy": "As 58%, Ba 29%"}, {"frequency_cm-1": 101, "symmetry": "Bu (⊥ b)", "relative_intensity": 52, "raman_active": false, "kinetic_energy": "Ba 55%, As 34%"}, {"frequency_cm-1": 102, "symmetry": "Ag", "relative_intensity": null, "raman_active": true, "kinetic_energy": "As 59%, Ba 28%"}, {"frequency_cm-1": 108, "symmetry": "Au (∥ b)", "relative_intensity": 4, "raman_active": false, "kinetic_energy": "As 63%, Al 19%, Ba 18%"}, {"frequency_cm-1": 109, "symmetry": "Ag", "relative_intensity": null, "raman_active": true, "kinetic_energy": "As 52%, Ba 29%, Al 19%"}, {"frequency_cm-1": 114, "symmetry": "Ag", "relative_intensity": null, "raman_active": true, "kinetic_energy": "As 70%, Al 20%"}, {"frequency_cm-1": 117, "symmetry": "Au (∥ b)", "relative_intensity": 8, "raman_active": false, "kinetic_energy": "As 57%, Ba 26%, Al 17%"}, {"frequency_cm-1": 121, "symmetry": "Bu (⊥ b)", "relative_intensity": 8, "raman_active": false, "kinetic_energy": "As 81%"}, {"frequency_cm-1": 122, "symmetry": "Bg", "relative_intensity": null, "raman_active": true, "kinetic_energy": "As 70%, Al 21%"}, {"frequency_cm-1": 123, "symmetry": "Au (∥ b)", "relative_intensity": 0, "raman_active": false, "kinetic_energy": "As 83%"}, {"frequency_cm-1": 125, "symmetry": "Ag", "relative_intensity": null, "raman_active": true, "kinetic_energy": "As 77%, Al 19%"}, {"frequency_cm-1": 125, "symmetry": "Bg", "relative_intensity": null, "raman_active": true, "kinetic_energy": "As 85%"}, {"frequency_cm-1": 133, "symmetry": "Bu (⊥ b)", "relative_intensity": 1, "raman_active": false, "kinetic_energy": "As 76%"}, {"frequency_cm-1": 136, "symmetry": "Au (∥ b)", "relative_intensity": 1, "raman_active": false, "kinetic_energy": "As 80%, Al 15%"}, {"frequency_cm-1": 142, "symmetry": "Ag", "relative_intensity": null, "raman_active": true, "kinetic_energy": "As 63%, Al 30%"}, {"frequency_cm-1": 145, "symmetry": "Bg", "relative_intensity": null, "raman_active": true, "kinetic_energy": "As 77%"}, {"frequency_cm-1": 147, "symmetry": "Bu (⊥ b)", "relative_intensity": 0, "raman_active": false, "kinetic_energy": "As 89%"}, {"frequency_cm-1": 155, "symmetry": "Bg", "relative_intensity": null, "raman_active": true, "kinetic_energy": "As 76%, Al 22%"}, {"frequency_cm-1": 161, "symmetry": "Bu (⊥ b)", "relative_intensity": 0, "raman_active": false, "kinetic_energy": "As 86%"}, {"frequency_cm-1": 176, "symmetry": "Bg", "relative_intensity": null, "raman_active": true, "kinetic_energy": "As 78%, Al 16%"}, {"frequency_cm-1": 181, "symmetry": "Ag", "relative_intensity": null, "raman_active": true, "kinetic_energy": "As 93%"}, {"frequency_cm-1": 186, "symmetry": "Au (∥ b)", "relative_intensity": 7, "raman_active": false, "kinetic_energy": "As 91%"}, {"frequency_cm-1": 212, "symmetry": "Ag", "relative_intensity": null, "raman_active": true, "kinetic_energy": "Al 57%, As 42%", "motion": "stretches Al–As"}, {"frequency_cm-1": 215, "symmetry": "Au (∥ b)", "relative_intensity": 100, "raman_active": false, "kinetic_energy": "Al 61%, As 39%", "motion": "stretches Al–As"}, {"frequency_cm-1": 228, "symmetry": "Bg", "relative_intensity": null, "raman_active": true, "kinetic_energy": "Al 65%, As 35%", "motion": "stretches Al–As"}, {"frequency_cm-1": 243, "symmetry": "Bu (⊥ b)", "relative_intensity": 54, "raman_active": false, "kinetic_energy": "Al 76%, As 24%", "motion": "stretches Al–As"}, {"frequency_cm-1": 267, "symmetry": "Bu (⊥ b)", "relative_intensity": 37, "raman_active": false, "kinetic_energy": "Al 86%", "motion": "stretches Al–As"}, {"frequency_cm-1": 268, "symmetry": "Au (∥ b)", "relative_intensity": 8, "raman_active": false, "kinetic_energy": "Al 83%, As 17%", "motion": "stretches Al–As"}, {"frequency_cm-1": 269, "symmetry": "Ag", "relative_intensity": null, "raman_active": true, "kinetic_energy": "Al 83%, As 17%", "motion": "stretches Al–As"}, {"frequency_cm-1": 274, "symmetry": "Bg", "relative_intensity": null, "raman_active": true, "kinetic_energy": "Al 79%, As 20%", "motion": "stretches Al–As"}, {"frequency_cm-1": 277, "symmetry": "Au (∥ b)", "relative_intensity": 60, "raman_active": false, "kinetic_energy": "Al 75%, As 25%", "motion": "stretches Al–As"}, {"frequency_cm-1": 280, "symmetry": "Bg", "relative_intensity": null, "raman_active": true, "kinetic_energy": "Al 84%, As 16%", "motion": "stretches Al–As"}, {"frequency_cm-1": 282, "symmetry": "Ag", "relative_intensity": null, "raman_active": true, "kinetic_energy": "Al 81%, As 19%", "motion": "stretches Al–As"}, {"frequency_cm-1": 289, "symmetry": "Bu (⊥ b)", "relative_intensity": 80, "raman_active": false, "kinetic_energy": "Al 77%, As 22%", "motion": "stretches Al–As"}, {"frequency_cm-1": 294, "symmetry": "Ag", "relative_intensity": null, "raman_active": true, "kinetic_energy": "Al 77%, As 22%", "motion": "stretches Al–As"}, {"frequency_cm-1": 301, "symmetry": "Bg", "relative_intensity": null, "raman_active": true, "kinetic_energy": "Al 83%, As 17%", "motion": "stretches Al–As"}, {"frequency_cm-1": 313, "symmetry": "Au (∥ b)", "relative_intensity": 1, "raman_active": false, "kinetic_energy": "Al 86%", "motion": "stretches Al–As"}, {"frequency_cm-1": 314, "symmetry": "Bu (⊥ b)", "relative_intensity": 27, "raman_active": false, "kinetic_energy": "Al 83%, As 16%", "motion": "stretches Al–As"}, {"frequency_cm-1": 318, "symmetry": "Bu (⊥ b)", "relative_intensity": 30, "raman_active": false, "kinetic_energy": "Al 80%, As 20%", "motion": "stretches Al–As"}, {"frequency_cm-1": 326, "symmetry": "Ag", "relative_intensity": null, "raman_active": true, "kinetic_energy": "Al 86%", "motion": "stretches Al–As"}, {"frequency_cm-1": 326, "symmetry": "Bg", "relative_intensity": null, "raman_active": true, "kinetic_energy": "Al 86%", "motion": "stretches Al–As"}, {"frequency_cm-1": 335, "symmetry": "Au (∥ b)", "relative_intensity": 0, "raman_active": false, "kinetic_energy": "Al 88%", "motion": "stretches Al–As"}, {"frequency_cm-1": 363, "symmetry": "Bu (⊥ b)", "relative_intensity": 2, "raman_active": false, "kinetic_energy": "Al 95%", "motion": "stretches Al–As"}, {"frequency_cm-1": 384, "symmetry": "Au (∥ b)", "relative_intensity": 2, "raman_active": false, "kinetic_energy": "Al 97%"}, {"frequency_cm-1": 387, "symmetry": "Ag", "relative_intensity": null, "raman_active": true, "kinetic_energy": "Al 97%"}, {"frequency_cm-1": 387, "symmetry": "Bg", "relative_intensity": null, "raman_active": true, "kinetic_energy": "Al 96%", "motion": "stretches Al–As"}]}, "ground_state": {"method": "r²SCAN+rVV10", "program": "dft", "energy_above_hull_meV_per_atom": 13, "magnetic_order": "none"}, "notes_on_the_results": {"notes": ["The Born charges, as means over directions and each element's atoms, are 3.08 for Ba, 1.40 for Al and −2.94 for As. A line's dipole needn't follow from the mean Born charges, since their principal values run from 2.55 to 3.93 for Ba, from 0.41 to 2.27 for Al and from −3.48 to −2.40 for As."]}, "run_times": {"this_property": ["r²SCAN+rVV10 finite-difference Γ-point phonons with their ground state (20 atoms, 48 k-points): 2.1 min on 16 vCPUs (AMD EPYC).", "r²SCAN DFPT permittivity and Born charges with their ground state (20 atoms, 48 k-points, further k-points of its own for the field's response): 3.8 min on 16 vCPUs (Intel Xeon).", "Together these used 95 vCPU-minutes."]}}